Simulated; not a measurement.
{"reaction": "Rh(CH2CHCH2)3 + SiHCl3 → Rh(CH2CHCH2)2(SiCl3) + CH3CHCH2", "what": "Silylation in the gas: the SiCl3 of SiHCl3 takes the place of CH2CHCH2 on Rh, and that leaves with its H.", "abbreviations": {"CH2CHCH2": "allyl"}, "about": "One reaction of two uncharged molecules in the gas. The first is a precursor for atomic layer or chemical vapour deposition, a fragment of one or the product of its earlier exchanges, and the other a co-reactant, etchant, by-product or radical that it may meet. Such reactions run where doses overlap, and are only analogues of those on a surface. The reaction was listed by rule, so the same pair may react faster in another way, and its molecules may never have been made. Each is taken as a monomer, though some, such as BH3 and many of Al's, dimerise. Formulas show which atoms are joined, and no multiple bonds.", "method": {"program": "PySCF 2.15.1, in Gaussian basis sets with density fitting. Elements beyond Kr have scalar-relativistic core potentials, and lighter ones no relativity.", "search": "The learned potential OrbMol-v2 searched each molecule's shapes, conformers and spins. It sought the path from random guesses with the bonds half made, and by drawing the free molecules together, and followed each saddle down on both sides. Isomers of one complex are taken to interconvert freely.", "structures": "The lowest few forms of each molecule and the lowest path's saddles were relaxed in ωB97X-D3(BJ), in def2-TZVP with def2-SVP on C and H. So were that path's intermediates, and the reactants' complex and the deepest one where the potential binds them by over 34 kJ/mol, in one whole spin. That functional also gave the harmonic vibrations (by finite differences), the dipoles, the Mayer bond orders and the Hirshfeld charges, whose free atoms are spherical, spin-restricted Hartree–Fock ones.", "energies": "Single points on those structures in def2-TZVPD, with no counterpoise correction. ωB97M-V is the main method, and each molecule has the spin that is lowest in it. Open shells are unrestricted, and so is a singlet saddle, pair's complex or molecule with a partly filled d shell, where ωB97X-D3(BJ) finds that lower. Those states were tested for stability only in that functional, from which the others start. The d⁰ molecules of Cr, Ru and Os were tested too, unless a doubt says otherwise, but are taken as open shells only where all four functionals prefer that by 8 kJ/mol or more, since exact exchange favours it. Other singlet molecules are restricted and untested. r²SCAN has no exact exchange, and usually puts barriers too low. Spin–orbit coupling is left out, but for the levels of free O, OH and halogen atoms, which are from separate first-order PBE0 runs in our DFT code.", "thermal_terms": "Ideal gases at 1 bar, of rigid rotors with unscaled harmonic vibrations, each in one conformer. The entropy of modes under about 100 cm⁻¹ is damped by Grimme's formula. All the methods share these terms.", "rates": "Transition-state theory from the free reactants over each saddle, with Eckart's tunnelling. That is in series with their meeting, as hard spheres 5 Å across, and with the products' parting, by detailed balance with such a meeting (or for a single product, with its falling apart at kT/h). They're forward rates, in the limit of high pressure, with any complex in a steady state. An error of 10 kJ/mol changes one eightfold at 300 °C. The shared entropies' error can be tenfold too, and isn't in the spread."}, "known_errors": ["Against measurements on small molecules, ωB97M-V missed three of our five marks. Its reaction enthalpies are off by 7 kJ/mol on average (8%) in 27 cases with no transition metal, which passed, and by 20 (24%) in 14 with one, which missed. Its 16 rates of abstraction are off threefold on average, which passed. Its 12 other rates are off twentyfold, and their changes between like cases by 106%, which missed. The worst are its only two of transition metals: Ti(NMe2)4 with NH3 is ten million times too slow, for no known reason, and Fe(CO)4 with H2, which changes spin, 20,000 times too fast. Its 20 activation energies are off by 7 kJ/mol (42%), which missed. In that order CCSD(T), which lacks that Ti case, is off by 6%, 16%, elevenfold, eightfold and 21%. Four more cases have no calculated rate. Nearly all the rates are of silanes and germanes, and none is of Mo, W, Ru, Rh or Ir, nor of an exchange between centres, a silylation, an addition to an oxo or a transfer of O.", "In 47 random cases with a rate, most of them small, a separate search from other random starts gave one over ten times higher in 1 (2%), by 300,000 times, and over ten times lower in 2.", "DFT refines only the potential's lowest saddle for a stage, unless that fails. "], "molecules": {"Rh(CH2CHCH2)3": {"spin": "singlet", "reacting_bonds": ["Rh–C 2.13 Å, order 0.49; summed over that group's 3 donor atoms, 1.77"], "charges_e": ["Rh +0.39"], "dipole_D": 0.42, "symmetry_number": 1}, "SiHCl3": {"spin": "singlet", "reacting_bonds": ["H–Si 1.47 Å, order 0.94"], "dipole_D": 0.83, "symmetry_number": 3}, "Rh(CH2CHCH2)2(SiCl3)": {"spin": "singlet", "reacting_bonds": ["Rh–Si 2.24 Å, order 0.95"], "charges_e": ["Rh +0.23"], "dipole_D": 5.08, "symmetry_number": 1}, "CH3CHCH2": {"spin": "singlet", "reacting_bonds": ["H–C 1.10 Å, order 0.96"], "dipole_D": 0.39, "symmetry_number": 1}}, "reaction_enthalpy_at_298_K_kJ_mol": {"ωB97M-V": -88.5, "PW6B95-D3(BJ)": -92.1, "PBE0-D3(BJ)": -87.9, "r²SCAN-D4": -71.4, "range": "20.7 kJ/mol, 24% of their mean size", "signs": "agree"}, "of_which_zero_point_kJ_mol": 2.0, "reaction_entropy_at_298_K_J_mol_K": 11.9, "ωB97M-V_reaction_free_energy_at_1_bar_kJ_mol": {"100 °C": -92.4, "200 °C": -92.9, "300 °C": -93.2, "400 °C": -93.4}, "paths": [{"whole_spin": "singlet", "tries": 232, "path": "The lowest found. A lower one may exist.", "stages": [{"saddle_between": "the reactants' complex and the products' complex, by descents on the potential, whose saddle is like this one", "imaginary_mode_cm-1": "749i", "enthalpy_over_the_free_reactants_at_298_K_kJ_mol": {"ωB97M-V": 25.4, "PW6B95-D3(BJ)": 28.0, "PBE0-D3(BJ)": 15.6, "r²SCAN-D4": 24.6, "range": "12.4 kJ/mol, 53% of their mean size", "signs": "agree"}, "of_which_zero_point_kJ_mol": -0.3, "entropy_at_298_K_J_mol_K": -174.5, "parting": ["Rh–C 2.23 Å, order 0.66; summed over that group's 3 donor atoms, 0.70", "H–Si 1.99 Å, order 0.26"], "forming": ["Rh–Si 2.29 Å, order 0.82", "H–C 1.72 Å, order 0.23"], "other_bonds_between_the_two": ["Rh–H 1.56 Å, order 0.51", "C–Si 2.87 Å, order 0.12"], "charge_on_the_first_reactants_atoms_e": 0.2, "structure_Å": "Rh 0.00 0.00 0.00; C 2.17 0.35 0.38; H 2.46 1.42 0.37; H 2.59 -0.10 -0.52; C 2.68 -0.28 1.62; H 2.39 0.20 2.56; C 3.46 -1.37 1.67; H 3.79 -1.88 0.76; H 3.80 -1.78 2.63; C 0.20 1.22 -1.83; H 1.11 1.10 -2.42; H -0.03 2.23 -1.49; C -0.83 0.27 -1.97; H -0.67 -0.61 -2.60; C -1.93 0.30 -1.07; H -2.64 -0.53 -1.08; H -2.36 1.26 -0.80; C -0.28 -1.43 1.62; H -1.14 -1.35 2.28; H 0.69 -1.49 2.12; C -0.46 -2.10 0.38; H -1.47 -2.37 0.07; C 0.58 -2.12 -0.56; H 0.40 -2.52 -1.56; H 1.62 -2.14 -0.21; Cl -1.45 3.27 0.81; Si -1.11 1.34 1.48; H 0.71 1.21 0.69; Cl -0.16 1.61 3.30; Cl -2.99 0.69 2.05"}], "lowest_complexes_found": [{"what": "the products' complex", "enthalpy_over_the_free_reactants_at_298_K_kJ_mol": {"ωB97M-V": -126.9, "PW6B95-D3(BJ)": -124.3, "PBE0-D3(BJ)": -128.9, "r²SCAN-D4": -115.6, "range": "13.3 kJ/mol, 11% of their mean size", "signs": "agree"}, "entropy_at_298_K_J_mol_K": -181.3, "parting": ["Rh–C 2.24 Å, order 0.55; summed over that group's 3 donor atoms, 1.05", "H–Si 2.98 Å, order 0.00"], "forming": ["Rh–Si 2.29 Å, order 0.88", "H–C 1.10 Å, order 0.95"], "charge_on_the_first_reactants_atoms_e": 0.22}]}], "rates": {"°C": [100, 200, 300, 400], "log10_rate_constant_cm3_per_molecule_and_s": {"ωB97M-V": [-19.1, -18.3, -17.7, -17.4], "PW6B95-D3(BJ)": [-19.4, -18.6, -18.0, -17.6], "PBE0-D3(BJ)": [-17.7, -17.2, -16.9, -16.6], "r²SCAN-D4": [-18.9, -18.2, -17.7, -17.3], "range": [1.7, 1.4, 1.1, 1.0]}, "ωB97M-V_log10_chance_per_collision": [-9.4, -8.7, -8.2, -7.9], "ωB97M-V_limited_at_300_°C_by": "a saddle", "ωB97M-V_tunnelling_factor_at_the_highest_saddle": [1.4, 1.3, 1.2, 1.1]}, "run_times": ["search over shapes, conformers and spins, with the learned potential OrbMol-v2 (25 atoms): 241 s on 16 vCPUs (AMD EPYC).", "ωB97X-D3(BJ) relaxations and vibrations, and single points in four functionals, in PySCF, 2 runs (5 to 25 atoms): 83 to 2,402 s each on 8 vCPUs (AMD EPYC, Intel Xeon).", "search over shapes, conformers and spins, with the learned potential OrbMol-v2, 3 runs (5 to 21 atoms): 15 to 131 s each on 4 vCPUs (AMD EPYC, Intel Xeon).", "ωB97X-D3(BJ) relaxations and vibrations, and single points in four functionals, in PySCF (21 atoms): 3,079 s on 16 vCPUs (Intel Xeon).", "ωB97X-D3(BJ) relaxations and vibrations, and single points in four functionals, in PySCF (9 atoms): 117 s on 4 vCPUs (AMD EPYC).", "search for a reaction's path, with the learned potential OrbMol-v2, 2 runs (30 atoms): 884 to 2,736 s each on 16 vCPUs (AMD EPYC, Intel Xeon).", "ωB97X-D3(BJ) saddle search and vibrations, and single points in four functionals, in PySCF (30 atoms): 5,855 s on 16 vCPUs (AMD EPYC).", "ωB97X-D3(BJ) relaxation of a complex, its vibrations, and single points in four functionals, in PySCF (30 atoms): 6,175 s on 16 vCPUs (AMD EPYC)."]}